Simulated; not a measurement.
{"formula": "LaY3O6", "space_group": "C2", "property": "Bader charges", "method": {"name": "r²SCAN, with Bader's analysis of the density", "program": "our DFT code", "known_error": "In our tests on over 100 crystals, our DFT code's and VASP's mean charges of an element differed by 0.01 e in the median, and by about 0.3 e at most, in perchlorates, where our DFT code's match a calculation with all the electrons."}, "notes": ["A Bader charge is not an oxidation state: in a salt it's usually smaller, and in an alloy it also counts how the atoms share the space.", "Our own script averages the atoms' charges, and gives any maximum of the density on a bond between two like atoms of a non-metal or metalloid to those atoms.", "The remaining notes are on the crystal's structure and ground state.", "The gap in r²SCAN is typically 20 to 30% too narrow, by our tests."], "values": {"mean_charges_e": {"La": 2.09, "Y": 2.21, "O": -1.45}, "mean_basin_volumes_Å3": {"La": 19.3, "Y": 13.2, "O": 16.5}}, "structure": {"cell": {"a": 15.293, "b": 10.789, "c": 10.785, "beta": 134.85}, "sites": [["La", "2a", 0, 0, 0], ["La", "2a", 0, 0.4939, 0], ["La", "4c", 0.03, 0.7764, 0.2831], ["Y", "2b", 0, 0.0609, 0.5], ["Y", "2b", 0, 0.5543, 0.5], ["Y", "4c", 0.0344, 0.2758, 0.7812], ["Y", "4c", 0.2415, 0.2789, 0.7386], ["Y", "4c", 0.2485, 0.5261, 0.9667], ["Y", "4c", 0.2487, 0.0262, 0.5339], ["Y", "4c", 0.2497, 0.2742, 0.249], ["O", "4c", 0.1056, 0.4049, 0.7045], ["O", "4c", 0.114, 0.1517, 0.0087], ["O", "4c", 0.1152, 0.1755, 0.4747], ["O", "4c", 0.1156, 0.9096, 0.5266], ["O", "4c", 0.1232, 0.3699, 0.2684], ["O", "4c", 0.1227, 0.6482, 0.2189], ["O", "4c", 0.123, 0.6698, 0.7568], ["O", "4c", 0.1317, 0.8761, 0.993], ["O", "4c", 0.1519, 0.1361, 0.7811], ["O", "4c", 0.1534, 0.6302, 0.5256], ["O", "4c", 0.1565, 0.4112, 0.0219], ["O", "4c", 0.1591, 0.9171, 0.2917]], "relaxed_in": "r²SCAN", "starting_structure": "a guess, made by putting other elements into another crystal's structure, and relaxing or resizing it with learned potentials"}, "ground_state": {"method": "r²SCAN", "program": "our DFT code", "energy_above_hull_meV_per_atom": 22, "magnetic_order": "none"}, "run_times": {"this_property": ["Our DFT code, r²SCAN single point with Bader charges (40 atoms, 4×4×4 k-mesh): 36 s on 16 vCPUs (AMD EPYC)."]}}